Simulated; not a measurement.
{"series": "Reactions of Co(acac)3 in the gas: abstraction at C–H", "what_changes": "the other molecule", "about": "These values are gathered from the members' own records, and the series may have further members that aren't given here. A pair of members is compared in the methods that have both. The methods disagree on it if two put it in opposite orders, each by more than any stated margin, and it's otherwise too close to tell if one is within that margin. Signs are counted likewise. A percentage is null where the mean size is within the margin. Agreement between methods doesn't show that they're right.", "quantities": [{"quantity": "the reaction's enthalpy at 298 K, in kJ/mol", "methods_and_checks": ["Single points in def2-TZVPD in PySCF, on ωB97X-D3(BJ) structures (or in a few cases ωB97X-V's) that the learned potential OrbMol-v2 proposed, with harmonic thermal terms. Each is one reaction of free molecules in the gas, which was listed by rule, and the pair may react faster in another way. Against measurements on small molecules, ωB97M-V missed three of our five marks. Its reaction enthalpies are off by 7 kJ/mol on average (8%) in 27 cases with no transition metal, which passed, and by 20 (24%) in 14 with one, which missed. Its 16 rates of abstraction are off threefold on average, which passed. Its 12 other rates are off twentyfold, and their changes between like cases by 106%, which missed. The worst are its only two of transition metals: Ti(NMe2)4 with NH3 is ten million times too slow, for no known reason, and Fe(CO)4 with H2, which changes spin, 20,000 times too fast. Its 20 activation energies are off by 7 kJ/mol (42%), which missed. In that order CCSD(T), which lacks that Ti case, is off by 6%, 16%, elevenfold, eightfold and 21%. Four more cases have no calculated rate. Nearly all the rates are of silanes and germanes, and none is of Mo, W, Ru, Rh or Ir, nor of an exchange between centres, a silylation, an addition to an oxo or a transfer of O."], "members": [{"member": "Co(acac)3 + CH3 → Co(CH3C(O)CHC(CH2)O)(acac)2 + CH4 (acac is acetylacetonate, C5H7O2)", "ωB97M-V": -40.9, "PW6B95-D3(BJ)": -48.6, "PBE0-D3(BJ)": -44.2, "r²SCAN-D4": -46.5}, {"member": "Co(acac)3 + H → Co(CH3C(O)CHC(CH2)O)(acac)2 + H2 (acac is acetylacetonate, C5H7O2)", "ωB97M-V": -33.3, "PW6B95-D3(BJ)": -40.4, "PBE0-D3(BJ)": -33.1, "r²SCAN-D4": -55.3}, {"member": "Co(acac)3 + OH → Co(CH3C(O)CHC(CH2)O)(acac)2 + H2O (acac is acetylacetonate, C5H7O2)", "note": "Its own record has doubts.", "ωB97M-V": -91.8, "PW6B95-D3(BJ)": -95.8, "PBE0-D3(BJ)": -96.0, "r²SCAN-D4": -105.0}], "agreement": {"margin": 4.0, "all methods": {"on_each_member's_sign": {"agree": 3, "disagree": 0}, "on_each_pair's_order": {"agree": 2, "disagree": 1}}, "PW6B95-D3(BJ) against ωB97M-V": {"on_each_member's_sign": {"agree": 3, "disagree": 0}, "on_each_pair's_order": {"agree": 3, "disagree": 0}, "mean_difference": -6.27, "mean_absolute_difference_as_percent_of_the_mean_size": 11.3, "mean_absolute_difference_in_changes_between_members_as_percent_of_their_mean_size": 6.3}, "PBE0-D3(BJ) against ωB97M-V": {"on_each_member's_sign": {"agree": 3, "disagree": 0}, "on_each_pair's_order": {"agree": 3, "disagree": 0}, "mean_difference": -2.43, "mean_absolute_difference_as_percent_of_the_mean_size": 4.6, "mean_absolute_difference_in_changes_between_members_as_percent_of_their_mean_size": 7.5}, "r²SCAN-D4 against ωB97M-V": {"on_each_member's_sign": {"agree": 3, "disagree": 0}, "on_each_pair's_order": {"agree": 2, "disagree": 1}, "mean_difference": -13.6, "mean_absolute_difference_as_percent_of_the_mean_size": 24.6, "mean_absolute_difference_in_changes_between_members_as_percent_of_their_mean_size": 28.0}}}, {"quantity": "the enthalpy of the fastest path's highest saddle over the free reactants at 298 K, in kJ/mol", "methods_and_checks": ["Single points in def2-TZVPD in PySCF, on ωB97X-D3(BJ) structures (or in a few cases ωB97X-V's) that the learned potential OrbMol-v2 proposed, with harmonic thermal terms. Each is one reaction of free molecules in the gas, which was listed by rule, and the pair may react faster in another way. Against measurements on small molecules, ωB97M-V missed three of our five marks. Its reaction enthalpies are off by 7 kJ/mol on average (8%) in 27 cases with no transition metal, which passed, and by 20 (24%) in 14 with one, which missed. Its 16 rates of abstraction are off threefold on average, which passed. Its 12 other rates are off twentyfold, and their changes between like cases by 106%, which missed. The worst are its only two of transition metals: Ti(NMe2)4 with NH3 is ten million times too slow, for no known reason, and Fe(CO)4 with H2, which changes spin, 20,000 times too fast. Its 20 activation energies are off by 7 kJ/mol (42%), which missed. In that order CCSD(T), which lacks that Ti case, is off by 6%, 16%, elevenfold, eightfold and 21%. Four more cases have no calculated rate. Nearly all the rates are of silanes and germanes, and none is of Mo, W, Ru, Rh or Ir, nor of an exchange between centres, a silylation, an addition to an oxo or a transfer of O."], "members": [{"member": "Co(acac)3 + CH3 → Co(CH3C(O)CHC(CH2)O)(acac)2 + CH4 (acac is acetylacetonate, C5H7O2)", "ωB97M-V": 37.2, "PW6B95-D3(BJ)": 26.4, "PBE0-D3(BJ)": 21.3, "r²SCAN-D4": 20.1}, {"member": "Co(acac)3 + H → Co(CH3C(O)CHC(CH2)O)(acac)2 + H2 (acac is acetylacetonate, C5H7O2)", "ωB97M-V": 29.4, "PW6B95-D3(BJ)": 18.8, "PBE0-D3(BJ)": 14.9, "r²SCAN-D4": -3.2}, {"member": "Co(acac)3 + OH → Co(CH3C(O)CHC(CH2)O)(acac)2 + H2O (acac is acetylacetonate, C5H7O2)", "note": "Its own record has doubts.", "ωB97M-V": -11.6, "PW6B95-D3(BJ)": -20.5, "PBE0-D3(BJ)": -25.7, "r²SCAN-D4": -40.3}], "agreement": {"margin": 4.0, "all methods": {"on_each_member's_sign": {"agree": 2, "disagree": 0, "too_close_to_tell": 1}, "on_each_pair's_order": {"agree": 3, "disagree": 0}}, "PW6B95-D3(BJ) against ωB97M-V": {"on_each_member's_sign": {"agree": 3, "disagree": 0}, "on_each_pair's_order": {"agree": 3, "disagree": 0}, "mean_difference": -10.1, "mean_absolute_difference_as_percent_of_the_mean_size": 38.7, "mean_absolute_difference_in_changes_between_members_as_percent_of_their_mean_size": 3.9}, "PBE0-D3(BJ) against ωB97M-V": {"on_each_member's_sign": {"agree": 3, "disagree": 0}, "on_each_pair's_order": {"agree": 3, "disagree": 0}, "mean_difference": -14.8, "mean_absolute_difference_as_percent_of_the_mean_size": 56.9, "mean_absolute_difference_in_changes_between_members_as_percent_of_their_mean_size": 3.7}, "r²SCAN-D4 against ωB97M-V": {"on_each_member's_sign": {"agree": 2, "disagree": 0, "too_close_to_tell": 1}, "on_each_pair's_order": {"agree": 3, "disagree": 0}, "mean_difference": -26.1, "mean_absolute_difference_as_percent_of_the_mean_size": 100.3, "mean_absolute_difference_in_changes_between_members_as_percent_of_their_mean_size": 31.8}}}]}